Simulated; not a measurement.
{"series": "Ordered monolayers: R = ethyl; bare Ru(0001); 3.97 molecules per nm²", "what_changes": "the head", "about": "These values are gathered from the members' own records, and the series may have further members that aren't given here. A pair of members is compared in the methods that have both. The methods disagree on it if two put it in opposite orders, each by more than any stated margin, and it's otherwise too close to tell if one is within that margin. Signs are counted likewise. A percentage is null where the mean size is within the margin. Agreement between methods doesn't show that they're right.", "quantities": [{"quantity": "the energy of the equation, per molecule, in eV", "methods_and_checks": ["Plane-wave PAW DFT in VASP 6.6.1, at 0 K with no vibrations. rev-vdW-DF2 relaxed the structures, and r²SCAN+rVV10, optB88-vdW and BEEF-vdW are single points on those. These calculations missed our marks against measured monolayers, as their changes of work function are off by 69 to 87%, mostly too negative, and their energies are unchecked. A second, harder search of 55 random layers found a packing over 0.1 eV lower for 3 of them, by up to 0.3 eV (16%). It moved their changes of work function, which depend strongly on the packing, by about 0.14 eV (12%) on average, and by up to 1.6 eV."], "members": [{"member": "R–COOH → RCOO* + ½ H₂", "rev-vdW-DF2": -1.44, "r²SCAN+rVV10": -1.59, "optB88-vdW": -1.58, "BEEF-vdW": -1.13}, {"member": "R–PO(OH)₂ → RPO₃H* + ½ H₂", "rev-vdW-DF2": -2.15, "r²SCAN+rVV10": -2.46, "optB88-vdW": -2.29, "BEEF-vdW": -1.57}, {"member": "R–SH → RS* + ½ H₂", "rev-vdW-DF2": -2.29, "r²SCAN+rVV10": -2.47, "optB88-vdW": -2.21, "BEEF-vdW": -1.83}], "agreement": {"margin": 0.1, "all methods": {"on_each_member's_sign": {"agree": 3, "disagree": 0}, "on_each_pair's_order": {"agree": 2, "disagree": 0, "too_close_to_tell": 1}}, "r²SCAN+rVV10 against rev-vdW-DF2": {"on_each_member's_sign": {"agree": 3, "disagree": 0}, "on_each_pair's_order": {"agree": 2, "disagree": 0, "too_close_to_tell": 1}, "mean_difference": -0.213, "mean_absolute_difference_as_percent_of_the_mean_size": 10.9, "mean_absolute_difference_in_changes_between_members_as_percent_of_their_mean_size": 18.8}, "optB88-vdW against rev-vdW-DF2": {"on_each_member's_sign": {"agree": 3, "disagree": 0}, "on_each_pair's_order": {"agree": 2, "disagree": 0, "too_close_to_tell": 1}, "mean_difference": -0.0667, "mean_absolute_difference_as_percent_of_the_mean_size": 6.1, "mean_absolute_difference_in_changes_between_members_as_percent_of_their_mean_size": 25.9}, "BEEF-vdW against rev-vdW-DF2": {"on_each_member's_sign": {"agree": 3, "disagree": 0}, "on_each_pair's_order": {"agree": 3, "disagree": 0}, "mean_difference": 0.45, "mean_absolute_difference_as_percent_of_the_mean_size": 23.0, "mean_absolute_difference_in_changes_between_members_as_percent_of_their_mean_size": 31.8}}}, {"quantity": "the change of work function, in eV", "methods_and_checks": ["Plane-wave PAW DFT in VASP 6.6.1, at 0 K with no vibrations. rev-vdW-DF2 relaxed the structures, and r²SCAN+rVV10, optB88-vdW and BEEF-vdW are single points on those. These calculations missed our marks against measured monolayers, as their changes of work function are off by 69 to 87%, mostly too negative, and their energies are unchecked. A second, harder search of 55 random layers found a packing over 0.1 eV lower for 3 of them, by up to 0.3 eV (16%). It moved their changes of work function, which depend strongly on the packing, by about 0.14 eV (12%) on average, and by up to 1.6 eV."], "members": [{"member": "R–COOH → RCOO* + ½ H₂", "rev-vdW-DF2": -1.67, "r²SCAN+rVV10": -1.68, "optB88-vdW": -1.6, "BEEF-vdW": -1.47}, {"member": "R–PO(OH)₂ → RPO₃H* + ½ H₂", "rev-vdW-DF2": -2.58, "r²SCAN+rVV10": -2.56, "optB88-vdW": -2.52, "BEEF-vdW": -2.35}, {"member": "R–SH → RS* + ½ H₂", "rev-vdW-DF2": -2.26, "r²SCAN+rVV10": -2.28, "optB88-vdW": -2.2, "BEEF-vdW": -2.02}], "agreement": {"margin": 0.3, "all methods": {"on_each_member's_sign": {"agree": 3, "disagree": 0}, "on_each_pair's_order": {"agree": 2, "disagree": 0, "too_close_to_tell": 1}}, "r²SCAN+rVV10 against rev-vdW-DF2": {"on_each_member's_sign": {"agree": 3, "disagree": 0}, "on_each_pair's_order": {"agree": 2, "disagree": 0, "too_close_to_tell": 1}, "mean_difference": -0.00333, "mean_absolute_difference_as_percent_of_the_mean_size": 0.8, "mean_absolute_difference_in_changes_between_members_as_percent_of_their_mean_size": 4.4}, "optB88-vdW against rev-vdW-DF2": {"on_each_member's_sign": {"agree": 3, "disagree": 0}, "on_each_pair's_order": {"agree": 3, "disagree": 0}, "mean_difference": 0.0633, "mean_absolute_difference_as_percent_of_the_mean_size": 2.9, "mean_absolute_difference_in_changes_between_members_as_percent_of_their_mean_size": 1.1}, "BEEF-vdW against rev-vdW-DF2": {"on_each_member's_sign": {"agree": 3, "disagree": 0}, "on_each_pair's_order": {"agree": 3, "disagree": 0}, "mean_difference": 0.223, "mean_absolute_difference_as_percent_of_the_mean_size": 10.3, "mean_absolute_difference_in_changes_between_members_as_percent_of_their_mean_size": 4.4}}}]}